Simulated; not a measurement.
{"formula": "La3Ga5GeO14", "space_group": "P321", "property": "infrared spectrum", "method": {"name": "r²SCAN, from the harmonic vibrations at Γ and the Born charges", "program": "dft", "known_error": "In our tests of r²SCAN on 200 measured infrared and Raman lines of 41 crystals, half of the frequencies were within 1.6% and nine in ten within 7%, soft ones worst, but no intensity was compared with a measurement."}, "notes": ["By symmetry, the optical modes are 10A1, seen in Raman spectra alone; 12A2, seen in infrared spectra alone; and 22E, seen in both Raman and infrared spectra.", "Only a few kinds of bond are examined in naming a mode's motion, so it may also stretch others.", "The lines are at their harmonic, transverse frequencies, and a negative one is imaginary. Stability away from Γ wasn't calculated. Intensities are areas, averaged over directions and for a mole of the formula as it's written. A relative one has the largest as 100, and is null where symmetry forbids the line. Brackets give the direction of the field that is absorbed. Only the main shares of the kinetic energy are given.", "The remaining notes are on the crystal's structure and ground state.", "The gap in r²SCAN is typically 20 to 30% too narrow, by our tests."], "caution": "Some of these results are doubtful; see the notes after them.", "values": {"infrared_active_lines": 34, "strongest_line_cm-1": 486, "its_intensity_km_per_mol": 1880, "total_intensity_km_per_mol": 16082, "highest_polar_longitudinal_frequency_cm-1": 760, "lines": [{"frequency_cm-1": -27, "symmetry": "A2 (∥ c)", "relative_intensity": 15, "raman_active": false, "kinetic_energy": "O 68%, La 25%"}, {"frequency_cm-1": 95, "symmetry": "E (⊥ c)", "relative_intensity": 10, "raman_active": true, "kinetic_energy": "La 52%, Ga 35%"}, {"frequency_cm-1": 105, "symmetry": "E (⊥ c)", "relative_intensity": 8, "raman_active": true, "kinetic_energy": "La 83%"}, {"frequency_cm-1": 108, "symmetry": "E (⊥ c)", "relative_intensity": 0, "raman_active": true, "kinetic_energy": "La 41%, Ga 36%, O 17%"}, {"frequency_cm-1": 109, "symmetry": "A2 (∥ c)", "relative_intensity": 4, "raman_active": false, "kinetic_energy": "O 43%, Ga 33%, Ge 19%"}, {"frequency_cm-1": 120, "symmetry": "A1", "relative_intensity": null, "raman_active": true, "kinetic_energy": "La 88%"}, {"frequency_cm-1": 122, "symmetry": "E (⊥ c)", "relative_intensity": 15, "raman_active": true, "kinetic_energy": "Ga 48%, La 27%, O 24%"}, {"frequency_cm-1": 147, "symmetry": "A2 (∥ c)", "relative_intensity": 0, "raman_active": false, "kinetic_energy": "La 74%, Ga 20%"}, {"frequency_cm-1": 162, "symmetry": "E (⊥ c)", "relative_intensity": 47, "raman_active": true, "kinetic_energy": "O 58%, Ge 16%"}, {"frequency_cm-1": 177, "symmetry": "A1", "relative_intensity": null, "raman_active": true, "kinetic_energy": "Ga 71%, O 29%"}, {"frequency_cm-1": 177, "symmetry": "E (⊥ c)", "relative_intensity": 14, "raman_active": true, "kinetic_energy": "Ga 46%, O 35%, La 19%"}, {"frequency_cm-1": 180, "symmetry": "A2 (∥ c)", "relative_intensity": 11, "raman_active": false, "kinetic_energy": "Ga 51%, O 38%"}, {"frequency_cm-1": 201, "symmetry": "E (⊥ c)", "relative_intensity": 2, "raman_active": true, "kinetic_energy": "O 48%, Ga 31%"}, {"frequency_cm-1": 201, "symmetry": "A2 (∥ c)", "relative_intensity": 4, "raman_active": false, "kinetic_energy": "Ga 44%, O 28%, La 27%"}, {"frequency_cm-1": 211, "symmetry": "A1", "relative_intensity": null, "raman_active": true, "kinetic_energy": "Ga 58%, O 33%"}, {"frequency_cm-1": 234, "symmetry": "E (⊥ c)", "relative_intensity": 72, "raman_active": true, "kinetic_energy": "O 79%, Ga 20%"}, {"frequency_cm-1": 237, "symmetry": "A1", "relative_intensity": null, "raman_active": true, "kinetic_energy": "O 94%"}, {"frequency_cm-1": 242, "symmetry": "E (⊥ c)", "relative_intensity": 5, "raman_active": true, "kinetic_energy": "Ga 62%, O 35%"}, {"frequency_cm-1": 270, "symmetry": "A2 (∥ c)", "relative_intensity": 4, "raman_active": false, "kinetic_energy": "O 47%, Ga 32%, La 21%"}, {"frequency_cm-1": 275, "symmetry": "E (⊥ c)", "relative_intensity": 7, "raman_active": true, "kinetic_energy": "O 58%, Ga 36%"}, {"frequency_cm-1": 291, "symmetry": "E (⊥ c)", "relative_intensity": 73, "raman_active": true, "kinetic_energy": "O 53%, Ga 37%"}, {"frequency_cm-1": 305, "symmetry": "E (⊥ c)", "relative_intensity": 5, "raman_active": true, "kinetic_energy": "O 90%"}, {"frequency_cm-1": 326, "symmetry": "E (⊥ c)", "relative_intensity": 6, "raman_active": true, "kinetic_energy": "O 61%, Ge 33%"}, {"frequency_cm-1": 340, "symmetry": "A1", "relative_intensity": null, "raman_active": true, "kinetic_energy": "O 79%, Ga 20%"}, {"frequency_cm-1": 348, "symmetry": "A2 (∥ c)", "relative_intensity": 37, "raman_active": false, "kinetic_energy": "Ge 61%, Ga 21%, O 16%"}, {"frequency_cm-1": 353, "symmetry": "E (⊥ c)", "relative_intensity": 44, "raman_active": true, "kinetic_energy": "O 93%"}, {"frequency_cm-1": 420, "symmetry": "E (⊥ c)", "relative_intensity": 24, "raman_active": true, "kinetic_energy": "O 92%", "motion": "stretches Ge–O"}, {"frequency_cm-1": 459, "symmetry": "E (⊥ c)", "relative_intensity": 33, "raman_active": true, "kinetic_energy": "O 78%, Ga 18%"}, {"frequency_cm-1": 482, "symmetry": "E (⊥ c)", "relative_intensity": 31, "raman_active": true, "kinetic_energy": "O 86%", "motion": "stretches Ga–O"}, {"frequency_cm-1": 486, "symmetry": "A2 (∥ c)", "relative_intensity": 100, "raman_active": false, "kinetic_energy": "O 71%, Ga 28%", "motion": "stretches Ga–O"}, {"frequency_cm-1": 499, "symmetry": "A1", "relative_intensity": null, "raman_active": true, "kinetic_energy": "O 80%, Ga 20%", "motion": "stretches Ga–O"}, {"frequency_cm-1": 539, "symmetry": "A2 (∥ c)", "relative_intensity": 5, "raman_active": false, "kinetic_energy": "O 97%", "motion": "stretches Ge–O"}, {"frequency_cm-1": 539, "symmetry": "E (⊥ c)", "relative_intensity": 32, "raman_active": true, "kinetic_energy": "O 86%", "motion": "stretches Ge–O"}, {"frequency_cm-1": 604, "symmetry": "A1", "relative_intensity": null, "raman_active": true, "kinetic_energy": "O 99%"}, {"frequency_cm-1": 606, "symmetry": "E (⊥ c)", "relative_intensity": 78, "raman_active": true, "kinetic_energy": "O 91%", "motion": "stretches Ga–O"}, {"frequency_cm-1": 612, "symmetry": "A2 (∥ c)", "relative_intensity": 72, "raman_active": false, "kinetic_energy": "O 84%, Ga 15%", "motion": "stretches Ga–O"}, {"frequency_cm-1": 660, "symmetry": "E (⊥ c)", "relative_intensity": 51, "raman_active": true, "kinetic_energy": "O 91%", "motion": "stretches Ga–O"}, {"frequency_cm-1": 669, "symmetry": "A2 (∥ c)", "relative_intensity": 31, "raman_active": false, "kinetic_energy": "O 89%", "motion": "stretches Ga–O"}, {"frequency_cm-1": 674, "symmetry": "A1", "relative_intensity": null, "raman_active": true, "kinetic_energy": "O 91%", "motion": "stretches Ga–O"}, {"frequency_cm-1": 713, "symmetry": "A1", "relative_intensity": null, "raman_active": true, "kinetic_energy": "O 97%", "motion": "stretches Ga–O"}, {"frequency_cm-1": 720, "symmetry": "E (⊥ c)", "relative_intensity": 2, "raman_active": true, "kinetic_energy": "O 90%", "motion": "stretches Ga–O"}, {"frequency_cm-1": 737, "symmetry": "E (⊥ c)", "relative_intensity": 9, "raman_active": true, "kinetic_energy": "O 94%", "motion": "stretches Ga–O"}, {"frequency_cm-1": 754, "symmetry": "A2 (∥ c)", "relative_intensity": 1, "raman_active": false, "kinetic_energy": "O 94%", "motion": "stretches Ga–O"}, {"frequency_cm-1": 772, "symmetry": "A1", "relative_intensity": null, "raman_active": true, "kinetic_energy": "O 95%", "motion": "stretches Ga–O"}]}, "structure": {"cell": {"a": 8.234, "c": 5.067}, "sites": [["La", "3e", 0.4231, 0, 0], ["Ga", "2d", "1/3", "2/3", 0.4692], ["Ga", "3f", 0.7635, 0, 0.5], ["Ge", "1a", 0, 0, 0], ["O", "2d", "1/3", "2/3", 0.8245], ["O", "6g", 0.0785, 0.2122, 0.7731], ["O", "6g", 0.1491, 0.6946, 0.3064]], "relaxed_in": "r²SCAN", "starting_structure": "a guess, made by putting other elements into another crystal's structure, and relaxing or resizing it with learned potentials"}, "ground_state": {"method": "r²SCAN", "program": "dft", "energy_above_hull_meV_per_atom": 0, "magnetic_order": "none"}, "notes_on_the_results": {"notes": ["The Born charges, as means over directions and each element's atoms, are 4.13 for La, 2.85 for Ga, 3.98 for Ge and −2.19 for O. A line's dipole needn't follow from the mean Born charges, since their principal values run from −2.67 to −1.57 for O.", "The lowest vibration at Γ, at 27i cm⁻¹, is too near zero to tell whether the crystal would distort."]}, "run_times": {"this_property": ["r²SCAN DFPT Γ-point phonons, permittivity and Born charges with their ground state (23 atoms, 36 k-points, further k-points of its own for the field's response): 75 s on 16 vCPUs (AMD EPYC)."]}}